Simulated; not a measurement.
{"material": "P-3m1 TiS₂(0001) on F-43m BAs(111)B", "family": "junctions of semiconductors and insulators", "design": {"substrate": "BAs", "film": "TiS2", "fit": 1}, "method": "One abrupt interface between two stoichiometric slabs in vacuum, at 0 K, with the film strained to the substrate. Indices are on the axes of each space group's standard setting. Each crystal was relaxed beforehand in r²SCAN+rVV10 in VASP. The learned potential PET-MAD ranked its faces and endings, and with D3 chose the arrangement, and but for magnetic metals and some other magnets set the film's thinning and inner displacements and each slab's far face, which DFT holds as they are. r²SCAN+rVV10 in our DFT code (PAW, 480 eV, dipole correction) relaxed up to 6 Å on each side of the interface, and the same atoms of each slab alone, for up to three pairs of endings. The values are those of the pair with the highest work of separation less the cost of its two cuts, which is the potential's less what the bare slabs gain in DFT. Band edges are those of the unstrained bulk crystals in HSE06, plus any spin–orbit shift from r²SCAN in VASP, lined up by the atoms' potentials in each slab's middle, and followed to the interface along any field there.", "check_against_measurements": {"summary": "The valence offsets were compared with published measurements on 103 pairs, whatever face was measured, and the conduction offsets on 40, many of them derived from measured gaps. They were 0.91 and 0.93 eV off (root mean square). Half of the valence offsets were within 0.38 eV, but 19 missed by over 1 eV, and the worst by 3.9 eV. Sorted afterwards, those with a face that is said to be made neutral by a partly filled plane, or with a warning of a field, did no better than predicting no change, and those with a gap of over 6 eV were about 1.2 eV off. The work and the dipole are unchecked. About a fifth of the library was added after this comparison: most of its magnets, ordered alloys and semimetals, every crystal of over 24 atoms, and those with Pr, Nd or a noble gas.", "properties": {"valence offset": {"bar": "missed, with a mean error in a change of 0.92 eV, against a bar of 0.35 and 1.76 for predicting no change", "least_change_taken_as_resolved": "0.95 eV"}, "conduction offset": {"bar": "missed, with a mean error in a change of 0.70 eV, against a bar of 0.35 and 1.42 for predicting no change", "least_change_taken_as_resolved": "0.95 eV"}}}, "known_limit": "Our DFT code often warns that a k-mesh, which is shifted off Γ, lacks the crystal's symmetry. For 107 bulk crystals with that warning, the HSE06 gaps were within 0.1 eV of VASP's. Its effect on the slabs is untested.", "warnings": ["Nothing tests how far the two crystals would react in time, or whether this interface could be grown. Other faces, endings or oxygen contents can give very different values."], "caution": "Some of these results are doubtful; see the notes after them.", "substrate": {"formula": "BAs", "space_group": "F-43m", "lattice_lengths_A": [4.78, 4.78, 4.78], "face": "(111)B", "cells_in_the_ending": 4, "outer_planes_before_relaxing": "B, As₄ at 2.1 Å, B₄ at 2.8 Å", "on_the_relaxed_bare_face": "each element's outermost atom lies at a depth of 0.0 Å for B and 0.5 Å for As", "hse06_gap_eV": 1.75, "r2scan_rvv10_gap_without_spin_orbit_coupling_eV": 1.34, "spin_orbit_coupling_included": true, "bare_ionisation_energy_eV": 5.32, "bare_electron_affinity_eV": 3.56}, "film": {"formula": "TiS2", "space_group": "P-3m1", "lattice_lengths_A": [3.412, 3.412, 5.724], "face": "(0001)", "cells_in_the_ending": 1, "outer_planes_before_relaxing": "S, Ti at 1.4 Å, S at 2.8 Å", "on_the_relaxed_bare_face": "each element's outermost atom lies at a depth of 0.0 Å for S and 1.4 Å for Ti", "note": "The lattice lengths are the unstrained crystal's, and the bare levels the strained film's.", "hse06_gap_eV": 0.61, "r2scan_rvv10_gap_without_spin_orbit_coupling_eV": 0.12, "spin_orbit_coupling_included": false, "bare_ionisation_energy_eV": 6.24, "bare_electron_affinity_eV": 5.63}, "fit": "4 cells of TiS₂(0001) on 4 of BAs(111)B, with [1-210] along [10-1], in 39.6 Å² and 112 atoms; the film is strained by −0.9% and −0.9% in the plane and +1.3% along its normal", "values": {"valence_offset_eV": 0.11, "conduction_offset_eV": -1.03, "work_of_separation_J_per_m2": 0.74, "shortest_distance_across_A": 1.97, "interface_dipole_eV": 1.03, "alignment": "between types I and II, as the two valence edges are nearly level"}, "standard_errors": {}, "definitions": {"valence_offset_eV": "The film's valence edge less the substrate's.", "conduction_offset_eV": "The film's conduction edge less the substrate's.", "work_of_separation_J_per_m2": "The energy to part the interface into two relaxed slabs, with the film still strained.", "shortest_distance_across_A": "The shortest distance between an atom of the substrate and one of the film.", "interface_dipole_eV": "How far joining raises the film's levels against the substrate's, from where a common vacuum level puts them."}, "search": ["the learned potential PET-MAD, with D3's dispersion, relaxed 32 placings of 2 pairs of endings, and has a work of separation of 0.98 J/m² for this one", "BAs(111)B is made neutral by a partly filled outer plane, and ends, before relaxing and in 4 cells of its face, in B, As₄ at 2.1 Å, B₄ at 2.8 Å", "TiS₂ ends, before relaxing and in one cell of its face, in S, Ti at 1.4 Å, S at 2.8 Å"], "other_endings": ["in the same DFT with BAs ending in As₃, B₄ at 0.7 Å, As₄ at 2.8 Å, which ranks 0.31 J/m² behind: valence offset −0.32 eV, conduction offset −1.46 eV, dipole −0.08 eV and work of separation 0.33 J/m², with a bare ionisation energy of 6.00 eV for BAs and S–As nearest across (its joined cell's furthest atom, of B, moved 0.95 Å; less sure, for a field in a slab, charge in r²SCAN's own bands and states deep in a bare slab's gap)"], "bonding": "shortest distance across 1.97 Å (S–B, the film's atom first); contacts within 1.17 times their covalent radii and 0.7 Å of both atoms' shortest: S–B 7.6 per nm² at 1.97–1.98 Å, Ti–B 2.5 per nm² at 2.40 Å", "structure": {"cell_A": [[6.761, 0.0, 0.0], [-3.38, 5.855, 0.0], [0.0, 0.0, 56.0]], "symbols": "B B B As As As As B B B B As As As As B B B B As As As As B B B B As As As As B B B B As As As As B B B B As As As As B B B B As As As As B B B B As As As As B S Ti S S Ti S S Ti S S Ti S S Ti S S Ti S S Ti S S Ti S S Ti S S Ti S S Ti S S Ti S S Ti S S Ti S S Ti S S Ti S", "substrate_atoms": 64, "positions_from_the_learned_potential_A": [[0.07, 3.87, 6.74], [1.69, 1.06, 6.74], [3.32, 3.87, 6.74], [3.5, 1.89, 6.88], [1.69, 5.02, 6.88], [-0.11, 1.89, 6.88], [-1.69, 4.88, 6.94], [1.69, 4.89, 9.03], [3.39, 1.95, 9.03], [-1.69, 4.88, 9.09], [-0.0, 1.95, 9.03], [-1.69, 2.93, 9.74], [-0.0, 0.0, 9.74], [1.69, 2.93, 9.72], [3.39, 0.0, 9.74], [0.0, 0.0, 11.79], [-1.69, 2.93, 11.79], [3.38, -0.0, 11.79], [1.69, 2.93, 11.79], [0.0, 3.9, 12.48], [1.69, 0.98, 12.48], [3.38, 3.9, 12.48], [5.07, 0.98, 12.48], [1.69, 0.98, 14.55], [0.0, 3.9, 14.55], [5.07, 0.98, 14.55], [3.38, 3.9, 14.55], [1.69, 4.88, 15.24], [3.38, 1.95, 15.24], [-1.69, 4.88, 15.24], [0.0, 1.95, 15.24], [3.38, 1.95, 17.31], [1.69, 4.88, 17.31], [0.0, 1.95, 17.31], [-1.69, 4.88, 17.31], [0.0, 0.0, 18.0], [-1.69, 2.93, 18.0], [3.38, -0.0, 18.0], [1.69, 2.93, 18.0], [-1.69, 2.93, 20.07], [-0.0, 0.0, 20.07], [1.69, 2.93, 20.07], [3.38, -0.0, 20.07], [1.69, 0.98, 20.76], [0.0, 3.9, 20.76], [5.07, 0.98, 20.76], [3.38, 3.9, 20.76], [-0.0, 3.9, 22.82], [1.68, 0.97, 22.82], [3.37, 3.9, 22.82], [5.06, 0.97, 22.84], [3.37, 1.95, 23.52], [1.68, 4.87, 23.52], [-0.0, 1.95, 23.52], [-1.7, 4.88, 23.51], [1.68, 4.89, 25.59], [3.38, 1.94, 25.59], [-1.7, 4.87, 25.58], [-0.02, 1.94, 25.59], [5.06, 2.93, 26.25], [3.37, 5.85, 26.25], [1.68, 2.92, 26.24], [-0.02, 5.85, 26.25], [1.69, 2.91, 28.33], [1.7, 4.86, 49.26], [0.01, 5.83, 47.84], [5.08, 0.96, 46.42], [1.69, 4.87, 43.49], [0.0, 5.84, 42.07], [5.07, 0.96, 40.65], [1.69, 4.87, 37.7], [0.0, 5.84, 36.27], [5.07, 0.96, 34.85], [1.69, 4.91, 31.99], [3.44, 0.02, 30.51], [5.07, 0.96, 29.04], [0.01, 1.93, 49.26], [-1.68, 2.9, 47.84], [0.01, 3.88, 46.42], [0.0, 1.94, 43.49], [5.07, 2.91, 42.07], [0.0, 3.89, 40.65], [0.0, 1.94, 37.7], [5.07, 2.91, 36.27], [0.0, 3.89, 34.85], [-0.04, 1.91, 31.99], [5.07, 2.84, 30.51], [0.1, 3.83, 29.03], [-1.68, 4.86, 49.26], [-3.37, 5.83, 47.84], [1.7, 0.96, 46.42], [-1.69, 4.87, 43.49], [3.38, 5.84, 42.07], [1.69, 0.96, 40.65], [-1.69, 4.87, 37.7], [3.38, 5.84, 36.27], [1.69, 0.96, 34.85], [-1.69, 4.86, 31.79], [6.7, 0.02, 30.5], [1.69, 1.07, 29.03], [3.39, 1.93, 49.26], [1.7, 2.9, 47.84], [3.39, 3.88, 46.42], [3.38, 1.94, 43.49], [1.69, 2.91, 42.07], [3.38, 3.89, 40.65], [3.38, 1.94, 37.7], [1.69, 2.91, 36.27], [3.38, 3.89, 34.85], [3.42, 1.91, 31.99], [1.69, 2.91, 30.74], [3.28, 3.83, 29.03]], "relaxed_positions_A": [[0.07, 3.87, 6.74], [1.69, 1.06, 6.74], [3.32, 3.87, 6.74], [3.5, 1.89, 6.88], [1.69, 5.02, 6.88], [-0.11, 1.89, 6.88], [-1.69, 4.88, 6.94], [1.69, 4.89, 9.03], [3.39, 1.95, 9.03], [-1.69, 4.88, 9.09], [-0.0, 1.95, 9.03], [-1.69, 2.93, 9.74], [-0.0, 0.0, 9.74], [1.69, 2.93, 9.72], [3.39, 0.0, 9.74], [0.0, 0.0, 11.79], [-1.69, 2.93, 11.79], [3.38, 0.0, 11.79], [1.69, 2.93, 11.79], [0.0, 3.9, 12.48], [1.69, 0.98, 12.48], [3.38, 3.9, 12.48], [5.07, 0.98, 12.48], [1.69, 0.98, 14.55], [0.0, 3.9, 14.55], [5.07, 0.98, 14.55], [3.38, 3.9, 14.55], [1.69, 4.88, 15.24], [3.38, 1.95, 15.24], [-1.69, 4.88, 15.24], [0.0, 1.95, 15.24], [3.38, 1.95, 17.31], [1.69, 4.88, 17.31], [0.0, 1.95, 17.31], [-1.69, 4.88, 17.31], [0.0, 0.0, 18.0], [-1.69, 2.93, 18.0], [3.38, 0.0, 18.0], [1.69, 2.93, 18.0], [-1.69, 2.93, 20.07], [0.0, 0.0, 20.07], [1.69, 2.93, 20.07], [3.38, 0.0, 20.07], [1.69, 0.98, 20.76], [0.0, 3.9, 20.76], [5.07, 0.98, 20.76], [3.38, 3.9, 20.76], [-0.0, 3.9, 22.83], [1.69, 0.97, 22.83], [3.38, 3.9, 22.83], [5.07, 0.97, 22.84], [3.38, 1.95, 23.52], [1.69, 4.88, 23.52], [-0.0, 1.95, 23.52], [-1.69, 4.88, 23.51], [1.69, 4.89, 25.6], [3.39, 1.94, 25.6], [-1.69, 4.88, 25.6], [-0.02, 1.94, 25.6], [5.07, 2.93, 26.24], [3.38, 5.85, 26.25], [1.69, 2.92, 26.24], [-0.01, 5.85, 26.24], [1.69, 2.92, 28.34], [1.71, 4.86, 49.27], [0.02, 5.83, 47.84], [5.09, 0.95, 46.42], [1.7, 4.86, 43.5], [0.01, 5.84, 42.07], [5.08, 0.96, 40.65], [1.7, 4.86, 37.7], [0.01, 5.84, 36.28], [5.08, 0.96, 34.86], [1.69, 4.91, 31.99], [3.45, 0.03, 30.51], [5.07, 0.97, 29.01], [0.02, 1.93, 49.27], [-1.67, 2.9, 47.84], [0.02, 3.88, 46.42], [0.01, 1.93, 43.5], [5.08, 2.91, 42.07], [0.01, 3.89, 40.65], [0.01, 1.93, 37.7], [5.08, 2.91, 36.28], [0.01, 3.89, 34.86], [-0.03, 1.92, 31.99], [5.07, 2.84, 30.51], [0.08, 3.85, 29.01], [-1.67, 4.86, 49.27], [-3.36, 5.83, 47.84], [1.71, 0.95, 46.42], [-1.68, 4.86, 43.5], [3.39, 5.84, 42.07], [1.7, 0.96, 40.65], [-1.68, 4.86, 37.7], [3.39, 5.84, 36.28], [1.7, 0.96, 34.86], [-1.69, 4.87, 31.79], [6.69, 0.03, 30.51], [1.69, 1.06, 29.01], [3.4, 1.93, 49.27], [1.71, 2.9, 47.84], [3.4, 3.88, 46.42], [3.39, 1.93, 43.5], [1.7, 2.91, 42.07], [3.39, 3.89, 40.65], [3.39, 1.93, 37.7], [1.7, 2.91, 36.28], [3.39, 3.89, 34.86], [3.42, 1.92, 31.98], [1.69, 2.92, 30.74], [3.3, 3.85, 29.01]], "largest_force_eV_per_A": 0.047}, "notes_on_the_results": {"warnings": ["The slab of BAs carries a field, by which its levels are put 0.31 eV higher at the interface than in its middle. The values are less sure for that.", "Alone, the slab of BAs has states deep in its gap, as a face that isn't fully reconstructed does. Its bare levels, the dipole and the work may therefore be far from a real surface's, and so may the line-up where the crystals hardly bond.", "The joined cell has next to no gap in r²SCAN, so the offsets depend on how the states there are filled.", "Alone, the slab of BAs has rearranged, moving an atom of B by 2.3 Å. Its bare levels are that slab's, and the work is measured against it."]}, "run_times": ["structure search with the learned potential PET-MAD and D3 (112 atoms): 285 s on 16 vCPUs (AMD EPYC).", "r²SCAN+rVV10 potentials and edges of a bulk crystal in our DFT code, 2 runs (2 to 3 atoms): 4 to 9 s each on 16 vCPUs (AMD EPYC, Intel Xeon).", "HSE06 band edges of a bulk crystal in our DFT code, 2 runs (2 to 3 atoms): 8 to 12 s each on 16 vCPUs (Intel Xeon).", "r²SCAN+rVV10 relaxation of a slab in our DFT code, 5 runs (48 to 112 atoms): 29 to 540 s each on 16 vCPUs (AMD EPYC, Intel Xeon).", "r²SCAN+rVV10 single point of a slab in our DFT code, 5 runs (48 to 112 atoms): 30 to 212 s each on 16 vCPUs (AMD EPYC, Intel Xeon)."]}